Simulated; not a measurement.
{"property": "how strain changes a point defect's energies", "host": "bixbyite In2O3", "formula": "In2O3", "defect": "Mo on a site of In paired with a vacancy of In", "symbol": "Mo_In–v_In", "method": "Plane-wave PAW DFT in our DFT code, in a supercell of 160 sites with one k-point away from Γ, Gaussian smearing of 0.01 eV and no symmetry, at 0 K and without vibrations, dispersion or spin–orbit coupling. Each charge starts from its own lowest site, structure and spin, which a search of many sites, rebonded shapes and random moves had found in r²SCAN and HSE06, without strain and with an older build. HSE06 relaxed the atoms to 0.005 eV/Å without strain, and to 0.01 at each strain of the series. DD-r²SCAN and r²SCAN each moved the atoms again, without strain. Each method has its own lattice and elastic constants, and its cutoff's middle is 510 eV in HSE06, 570 eV in DD-r²SCAN and 570 eV in r²SCAN. DD-r²SCAN is a dielectric-dependent global hybrid on r²SCAN, whose 23.2% of exact exchange is the inverse of r²SCAN's optical permittivity. Each relaxed cell was searched for lower electronic states. A strained one starts from the unstrained structure and magnetic order, so another form may come lower under strain. Dipoles come from the stress less the perfect supercell's, averaged over the defect's own symmetry.", "known_error": "Against measurements, and as a share of their mean size, HSE06 missed the volumes of 12 dopants in Si, Ge, GaAs and diamond by 20% on average, the pressure shifts of 16 levels in Si, Ge, GaAs and InP by 19%, and the traceless dipoles of 6 defects in Si and diamond by 26%, with every clear sign right. Most of those levels' shifts are largely the band's own. No other host was checked, and so no oxide or nitride.", "definitions": "Strain and stress are positive in tension. The conventional cell's a lies along x and its b in the plane of x and y, and tensors are listed as xx, yy, zz, yz, xz and xy. The elastic dipole is minus the formation energy's slope in the strain, with the atoms' chemical potentials fixed. The relaxation volume is that energy's slope in the pressure, where 1 Å³ is 6.24 meV/GPa. It's the crystal's change of volume at a fixed number of sites. An atom's listed neighbours are only its nearest, and may leave out bonds that are over about a tenth longer. So these volumes and the series leave out the new site that a vacancy's atom may take elsewhere, which its formation volume and enthalpy would include. Under biaxial strain the crystal is a film on the named plane with a free face, and under uniaxial stress a bar along the named direction with free sides, both by linear elasticity. Slopes are for the printed orientation under each equivalent plane or direction. The series takes at each sign the one that lowers the energy most, as if the defect could turn. The values hold only for the printed form and its copies under the host's symmetry. Any form on an unlike site or along an unlike bond wasn't strained, though it can lie close in energy and have slopes of the other sign.", "notes": ["By the search it can also take the charge +3, at which it wasn't strained."], "host_crystal": {"space_group": "Ia-3", "a_b_c_Å": {"HSE06": [10.139, 10.139, 10.139], "DD-r²SCAN": [10.079, 10.079, 10.079], "r²SCAN": [10.157, 10.157, 10.157]}, "volume_per_atom_Å3": {"HSE06": 13.03, "DD-r²SCAN": 12.8, "r²SCAN": 13.1}, "bulk_modulus_GPa": {"HSE06": 171, "DD-r²SCAN": 186, "r²SCAN": 169}, "elastic_constants_in_HSE06_GPa": {"C11": 260, "C12": 127, "C44": 67}, "band_gap_eV": {"HSE06": 2.64, "DD-r²SCAN": 3.67, "r²SCAN": 1.67}, "gap_under_pressure_meV_per_GPa": {"HSE06": 37.1, "DD-r²SCAN": 35.6, "r²SCAN": 33.7}}, "states": [{"charge": 0, "net_spin_μB": 0, "structure_in_HSE06": {"point_group_within_0.1_Å": "1", "in_words": "One Mo has 5 O at 1.75 to 1.98 Å and 1 O at 2.19 Å, and lies on a site of In, which in the perfect crystal has 6 neighbours at a mean 2.19 Å. A site of In, which in the perfect crystal has 6 neighbours at a mean 2.18 Å, is empty, with 6 O at 2.39 to 2.58 Å from its middle. The host's other largest moves are O by 0.58 Å, O by 0.48 Å and O by 0.31 Å.", "nearest_atoms_Å": ["Mo 0.04 -1.13 -1.25", "O -1.18 -0.70 -0.07", "O 0.73 -2.63 -0.40", "O 1.46 -0.24 -0.34", "O -0.81 -2.46 -2.37", "O 1.10 -0.44 -2.77", "O -1.37 0.09 -2.41", "O -1.15 2.55 -0.32", "O 1.11 -0.32 2.82", "O 1.42 2.71 2.41", "O -1.64 2.29 2.72"]}, "Bader_charges_and_volumes_in_HSE06": "Mo +2.90 e and 9.0 Å³; the perfect host's In +1.97 e and 12.1 Å³; the perfect host's O -1.32 e and 13.6 Å³", "elastic_dipole_eV": {"HSE06": [-1.9, 1.4, 1.0, -0.4, -1.5, 0.5], "DD-r²SCAN": [-2.4, 0.9, 0.7, -0.8, -1.9, 0.7], "r²SCAN": [-2.9, 0.2, 0.1, -0.8, -1.6, 0.7]}, "relaxation_volume_Å3": {"HSE06": 0.1, "DD-r²SCAN": -0.2, "r²SCAN": -0.8}, "slopes_of_the_formation_energy": {"meV_per_%_of_biaxial_strain": {"(0 0 1)": {"HSE06": 15, "DD-r²SCAN": 22, "r²SCAN": 28}, "(0 1 0)": {"HSE06": 23, "DD-r²SCAN": 27, "r²SCAN": 31}, "(1 0 0)": {"HSE06": -42, "DD-r²SCAN": -41, "r²SCAN": -33}}, "meV_per_%_of_strain_under_uniaxial_stress": {"[1 1 0]": {"HSE06": -1, "DD-r²SCAN": -2, "r²SCAN": 0}, "[1 -1 0]": {"HSE06": 11, "DD-r²SCAN": 17, "r²SCAN": 19}, "[1 0 -1]": {"HSE06": -13, "DD-r²SCAN": -15, "r²SCAN": -11}, "[1 0 1]": {"HSE06": 28, "DD-r²SCAN": 34, "r²SCAN": 32}, "[0 1 -1]": {"HSE06": -19, "DD-r²SCAN": -24, "r²SCAN": -21}, "[0 1 1]": {"HSE06": -9, "DD-r²SCAN": -4, "r²SCAN": -1}}}}], "agreement_of_the_methods": "Each of the defect's volumes and slopes has 3 methods. Of the 9 that aren't close to zero, they differ on the sign of 1 (the volume of the charge 0), and their range is a median 29% of the largest size. With r²SCAN in VASP at 600 eV, on the same lattice, elastic constants and k-points, the relaxation volume of the charge 0 is -0.9 Å³ against -0.8, which differs by 1% of the host's volume per atom. Its dipole's components change by up to 0.1 eV and its principal values by 0.1, of at most 3.7.", "series_in_HSE06": {"hydrostatic_pressure": {"volume_change_%": [-1.5, 0.0, 1.5], "pressure_GPa": [2.66, 0.0, -2.47], "band_gap_eV": [2.734, 2.637, 2.543], "charge_0": {"change_in_formation_energy_meV": [-9, 0, -14], "mean_distance_from_Mo_to_its_4_nearest_O_Å": [1.864, 1.865, 1.865], "mean_distance_from_an_empty_site_of_In_to_its_neighbours_Å": [2.438, 2.472, 2.506]}}, "biaxial_strain_on_(0 0 1)_unless_another_is_named": {"strain_%": [-2.0, -1.0, 0.0, 1.0, 2.0], "stress_GPa": [-5.54, -2.7, 0.0, 2.56, 4.99], "volume_change_per_unit_strain": 1.02, "band_gap_eV": [2.72, 2.685, 2.637, 2.558, 2.467], "charge_0": {"plane": ["(0 1 0)", "(0 1 0)", null, "(1 0 0)", "(1 0 0)"], "change_in_formation_energy_meV": [-115, -40, 0, -59, -150], "mean_distance_from_Mo_to_its_4_nearest_O_Å": [1.863, 1.864, 1.865, 1.864, 1.862], "mean_distance_from_an_empty_site_of_In_to_its_neighbours_Å": [2.435, 2.453, 2.472, 2.501, 2.53]}}, "uniaxial_stress_along_[1 1 0]_unless_another_is_named": {"strain_%": [-1.0, 0.0, 1.0], "stress_GPa": [-1.81, 0.0, 1.74], "volume_change_per_unit_strain": 0.35, "band_gap_eV": [2.654, 2.637, 2.612], "charge_0": {"direction": ["[1 0 1]", null, "[0 1 -1]"], "change_in_formation_energy_meV": [-36, 0, -24], "mean_distance_from_Mo_to_its_4_nearest_O_Å": [1.863, 1.865, 1.863], "mean_distance_from_an_empty_site_of_In_to_its_neighbours_Å": [2.464, 2.472, 2.478]}}}, "run_times": ["HSE06 relaxation and search for lower states of the perfect supercell, in our DFT code (160 atoms): 33 s on one H200.", "HSE06 relaxation and search for lower states, in our DFT code (159 atoms): 35 s on one H100.", "HSE06 relaxations and searches for lower states under strain of the perfect supercell, in our DFT code (160 atoms): 53 s on one H100.", "HSE06 relaxations and searches for lower states under strain of the perfect supercell, in our DFT code, 4 runs (160 atoms): 51 to 111 s each on one H200.", "HSE06 relaxations and searches for lower states under strain, in our DFT code (159 atoms): 295 s on one H100.", "DD-r²SCAN relaxation and search for lower states of the perfect supercell, in our DFT code (160 atoms): 50 s on one H100.", "DD-r²SCAN relaxation and search for lower states, in our DFT code (159 atoms): 50 s on one H100.", "r²SCAN relaxation and search for lower states of the perfect supercell, in our DFT code (160 atoms): 91 s on 16 vCPUs (AMD EPYC).", "r²SCAN relaxation and search for lower states, in our DFT code (159 atoms): 215 s on 16 vCPUs (AMD EPYC 9755)."]}